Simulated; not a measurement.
{"subject": "Segregation of Ag to the Σ11 (113)[1-10] symmetric tilt boundary of Ir (fcc)", "series": ["Guests at the Σ11 (113)[1-10] symmetric tilt boundary of Ir (fcc), in which the guest changes", "Ag at the grain boundaries of Ir (fcc), in which the boundary changes", "Ag at the Σ11 (113)[1-10] symmetric tilt boundary of fcc metals, in which the host changes"], "method": "Plane-wave PAW r²SCAN, at a cutoff of 570 eV, with no spin–orbit coupling, zero-point energy or entropy. The periodic cell has 154 sites and one guest for every 0.86 nm² of the boundary, 9.0 Å from its images. Its size is fixed, and its second boundary, whose atoms are held, is 12.9 Å away. The learned potential PET-MAD proposed forms at the boundary from 19 starts. r²SCAN relaxed 4 of those forms, mostly the likeliest to be lowest. The perfect crystal, in a cell of 108 sites, was searched likewise. The starts had the guest both on sites and in holes, and an atom that it replaces goes to the perfect crystal. A guest beside a vacancy wasn't tried, and a large one may lie lower there. Relaxations ran to 0.015 eV/Å, looser than the program's default, on 4 k-points with a Gaussian smearing of 0.25 eV. Each energy is a single point on 28 k-points, at a smearing of 0.15 eV, with a search for lower electronic states, extrapolated to no smearing. In those the program solves a few k-points and interpolates to the rest, which isn't its default, and the search's trials take a coarser mesh. The other cells' meshes are about as dense. The other methods are such single points on r²SCAN's lowest structures, scaled to their own volume of Ir: PBEsol (330 eV, lengths × 0.9959) and RPBE (330 eV, lengths × 1.011). Neighbours are an element's atoms up to 1.25 times as far as its nearest. A segregation energy is a form's energy less that of the guest's lowest form in the perfect crystal, so a negative one means that the boundary binds it. Whether the guest would dissolve or precipitate isn't tested.", "known_errors": "In our tests on 14 cases in metals, twice the area moved the lowest segregation energy by 0.04 eV on average (6% of the mean size, and at most 0.20 eV), and the change in the work of separation by 0.05 eV on average (5% of the mean size, and at most 0.39 eV). Harder searches on other potentials found a form over 0.05 eV lower, in the bulk or at the boundary, in none of 40 random cases, and on the faces in 1 of 40.", "lab_check": "This sort missed its lab check, of segregation energies in metals. Differences between guests' enthalpies in one metal were off by 0.43 eV, or 139% of their measured size. The median of three of our higher-energy boundaries stood for a polycrystal. Ours is the lowest site's energy at 0 K, while a measurement is made hot, and averages over many sites.", "clean_boundary": {"method": "r²SCAN", "crystal": "fcc", "sigma": 11, "disorientation_deg": 50.48, "energy_J_m2": 0.605, "excess_volume_A": 0.13, "work_of_separation_J_m2": 5.66, "roomiest_hole_radius_A": 2.08, "roomiest_hole_radius_in_the_bulk_A": 1.92, "repeat_in_coincidence_cells": 1, "found_by": "A search of 2,755 trials on interatomic potentials, ranked by the learned PET-MAD, varied the grains' slide, the boundary's number of atoms and its repeat, at the crystal's composition. r²SCAN relaxed the lowest candidates, and this is the lowest of those that ended soundly, or the simplest that ties with it."}, "in_the_perfect_crystal": [{"form": "in place of Ir", "r²SCAN": {"site_without_the_guest": {"neighbours": "12 Ir at a mean 2.72 Å", "Voronoi_volume_A3": 14.2}, "guest_to_neighbours_A": {"Ir": [2.76, 2.76, 2.76, 2.76, 2.76, 2.76, 2.76, 2.76, 2.76, 2.76, 2.76, 2.76]}, "guest_Voronoi_volume_A3": 14.9, "largest_move_of_the_host_A": 0.04, "guest_Bader_charge_e": 0.2}}], "at_the_boundary": [{"form": "in place of Ir, on the plane (the roomiest site)", "such_places_per_nm2": 8.16, "r²SCAN": {"site_without_the_guest": {"neighbours": "12 Ir at a mean 2.75 Å", "Voronoi_volume_A3": 15.0}, "guest_to_neighbours_A": {"Ir": [2.77, 2.77, 2.78, 2.78, 2.78, 2.78, 2.78, 2.78, 2.83, 2.83, 2.84, 2.84]}, "guest_Voronoi_volume_A3": 15.7, "largest_move_of_the_host_A": 0.06, "guest_Bader_charge_e": 0.21, "segregation_energy_eV": -0.44}}, {"form": "in place of Ir, 1.3 Å from the plane", "such_places_per_nm2": 16.32, "r²SCAN": {"site_without_the_guest": {"neighbours": "11 Ir at a mean 2.70 Å", "Voronoi_volume_A3": 14.6}, "guest_to_neighbours_A": {"Ir": [2.6, 2.73, 2.73, 2.75, 2.75, 2.76, 2.76, 2.76, 2.8, 2.81, 2.81]}, "guest_Voronoi_volume_A3": 15.4, "largest_move_of_the_host_A": 0.06, "guest_Bader_charge_e": 0.19, "segregation_energy_eV": -0.28}}, {"form": "in place of Ir, 3.6 Å from the plane (the tightest site)", "such_places_per_nm2": 16.32, "r²SCAN": {"site_without_the_guest": {"neighbours": "12 Ir at a mean 2.71 Å", "Voronoi_volume_A3": 14.1}, "guest_to_neighbours_A": {"Ir": [2.73, 2.73, 2.73, 2.74, 2.74, 2.75, 2.75, 2.76, 2.76, 2.78, 2.78, 2.79]}, "guest_Voronoi_volume_A3": 14.8, "largest_move_of_the_host_A": 0.05, "guest_Bader_charge_e": 0.2, "segregation_energy_eV": -0.03}}, {"form": "in place of Ir, 2.3 Å from the plane", "such_places_per_nm2": 16.32, "r²SCAN": {"site_without_the_guest": {"neighbours": "12 Ir at a mean 2.72 Å", "Voronoi_volume_A3": 14.3}, "guest_to_neighbours_A": {"Ir": [2.72, 2.73, 2.73, 2.76, 2.76, 2.76, 2.76, 2.78, 2.79, 2.79, 2.8, 2.8]}, "guest_Voronoi_volume_A3": 14.9, "largest_move_of_the_host_A": 0.06, "guest_Bader_charge_e": 0.2, "segregation_energy_eV": -0.02}}], "lowest_form": {"segregation_energy_eV": {"r²SCAN": -0.44, "PBEsol": -0.43, "RPBE": -0.43}, "agreement": "The methods agree on the sign. In r²SCAN, PBEsol and RPBE the boundary binds the guest. They span 0.01 eV, or 2% of the largest."}, "cohesion": {"method": "The cell is parted at the weakest cut that was found for the clean boundary (others may be as weak) by 13 Å of vacuum, with a dipole correction, and relaxed. The change in the work of separation is the guest's energy on the faces less that in its lowest form at the boundary (Rice and Wang's measure), so a positive one strengthens it and a negative one embrittles it. This is ideal brittle parting, with no plasticity, and it matters only as far as the guest gathers there. r²SCAN relaxed 3 of the potential's forms on the faces.", "lab_check": "This sort passed its lab check, of the sign of a guest's effect on cohesion in metals. Most of those measurements are loose, and the size of the change is unchecked.", "with_the_guest_in_its_lowest_form_on_or_just_under_either_face": {"form": "added, 1.4 Å beyond the outermost plane of a face", "r²SCAN": {"guest_to_neighbours_A": {"Ir": [2.77, 2.77, 2.82, 2.82, 2.87]}, "largest_move_of_the_host_A": 0.06, "guest_Bader_charge_e": 0.2, "change_in_work_function_eV": -0.37, "segregation_energy_eV": -2.07}, "change_in_work_of_separation_eV_per_guest": {"r²SCAN": -1.63, "PBEsol": -1.6, "RPBE": -1.69}, "at_this_coverage": {"r²SCAN": {"J_m2": -0.3, "percent_of_the_clean_work": -5.4}}, "agreement": "The methods agree on the sign. In r²SCAN, PBEsol and RPBE it lowers the work of separation of the boundary. They span 0.09 eV, or 5% of the largest."}, "with_the_guest_left_where_that_cut_finds_it": {"form": "in place of Ir, 0.4 Å beyond the outermost plane of a face", "r²SCAN": {"site_without_the_guest": {"neighbours": "7 Ir at a mean 2.64 Å"}, "guest_off_that_site_A": 0.38, "guest_to_neighbours_A": {"Ir": [2.82, 2.82, 2.84, 2.84, 2.84, 2.88, 2.88]}, "largest_move_of_the_host_A": 0.1, "guest_Bader_charge_e": 0.19, "change_in_work_function_eV": -0.16, "segregation_energy_eV": -1.79}, "change_in_work_of_separation_eV_per_guest": {"r²SCAN": -1.35, "PBEsol": -1.37, "RPBE": -1.38}, "at_this_coverage": {"r²SCAN": {"J_m2": -0.25, "percent_of_the_clean_work": -4.5}}, "agreement": "The methods agree on the sign. In r²SCAN, PBEsol and RPBE it lowers the work of this parting, which isn't the easiest. They span 0.03 eV, or 2% of the largest."}}, "structure": {"about": "The lowest form at the boundary, relaxed in r²SCAN, in Å, from the guest outwards. The boundary is normal to z.", "cell": [[9.516, -4.509, 0.0], [0.0, 9.017, 0.0], [0.0, 0.0, 25.764]], "atoms": "Ag 0.00 0.00 0.00; Ir -2.77 0.07 0.00; Ir 2.77 0.07 0.00; Ir 1.37 -0.38 2.39; Ir 0.00 -2.46 -1.30; Ir 1.37 -0.38 -2.39; Ir -1.38 -0.38 -2.38; Ir -1.38 -0.38 2.39; Ir 0.00 -2.46 1.30; Ir 1.37 2.12 1.29; Ir -1.37 2.12 1.29; Ir 1.37 2.12 -1.29; Ir -1.37 2.12 -1.29; Ir 2.70 -2.40 -1.29; Ir 2.71 -2.40 1.29; Ir -2.71 -2.40 -1.29; Ir -2.71 -2.40 1.29; Ir 0.00 1.67 -3.54; Ir 0.00 1.67 3.54; Ir 1.38 -4.45 0.00; Ir 4.07 -0.37 -2.35; Ir 4.07 -0.37 2.35; Ir -4.08 -0.37 2.35; Ir -4.08 -0.37 -2.35; Ir 0.00 4.12 2.35; Ir 1.36 -2.83 -3.56; Ir -1.36 -2.83 3.56; Ir 1.36 -2.83 3.56; Ir -1.36 -2.83 -3.56; Ir 0.00 4.13 -2.35; Ir 4.08 2.10 -1.29; Ir 4.08 2.10 1.29; Ir -4.08 2.10 1.29; Ir 0.00 -0.78 -4.70; Ir 0.00 -0.78 4.70; Ir -4.08 2.10 -1.29; Ir -1.38 4.57 0.00; Ir 2.72 1.68 3.56; Ir 2.72 1.68 -3.56; Ir -2.72 1.68 -3.56; Ir -2.72 1.68 3.56; Ir -2.72 4.14 2.35; Ir 2.72 -0.77 4.70; Ir 2.72 -0.77 -4.70; Ir -2.73 4.14 -2.35; Ir -2.73 -0.77 -4.70; Ir -2.73 -0.77 4.70; Ir 4.08 -4.44 0.00; Ir 2.72 -4.87 -2.35; Ir 2.72 -4.88 2.35; Ir 4.07 -2.84 -3.55; Ir 4.07 -2.84 3.55; Ir -4.08 4.57 0.00; Ir 1.36 1.27 -5.87; Ir 1.36 1.27 5.87; Ir 1.36 3.73 4.70; Ir -1.36 1.27 5.87; Ir -1.36 1.27 -5.87; Ir 1.36 3.73 -4.70; Ir -1.36 3.73 4.70; Ir -1.36 3.73 -4.70; Ir 0.00 -3.24 -5.87; Ir 0.00 -3.24 5.87; Ir 2.71 -3.24 -5.87; Ir 2.72 -3.24 5.87; Ir 1.36 -1.19 -7.02; Ir 1.36 -1.19 7.02; Ir -1.36 -1.19 7.02; Ir -1.36 -1.19 -7.02; Ir 4.08 1.27 -5.87; Ir 4.08 1.27 5.87; Ir -4.08 3.73 4.70; Ir -4.08 3.74 -4.70; Ir -4.08 1.27 5.87; Ir -4.08 1.27 -5.87; Ir 0.00 3.32 -7.02; Ir 0.00 3.32 7.02; Ir 4.08 -5.28 -4.70; Ir 4.08 -5.28 4.70; Ir 4.07 -1.19 -7.01; Ir 4.07 -1.19 7.01; Ir -4.08 -1.19 -7.01; Ir -4.08 -1.19 7.01; Ir -4.07 6.18 3.55; Ir -4.07 6.18 -3.55; Ir -2.72 3.32 7.02; Ir -2.72 3.32 -7.02; Ir 0.00 0.86 -8.19; Ir 0.00 0.86 8.19; Ir 2.71 0.86 -8.19; Ir 2.72 0.86 8.19; Ir -2.72 0.86 8.19; Ir -2.72 0.86 -8.19; Ir -2.72 5.78 5.87; Ir -2.72 5.78 -5.87; Ir 1.36 -3.65 -8.19; Ir -1.36 -3.65 -8.19; Ir 1.36 -3.65 8.19; Ir -1.36 -3.65 8.19; Ir 2.72 -5.70 -7.02; Ir 2.72 -5.70 7.02; Ir 0.00 -1.59 -9.33; Ir 0.00 -1.59 9.33; Ir 2.72 -1.59 -9.33; Ir 2.72 -1.59 9.33; Ir -2.72 -1.59 -9.33; Ir -2.72 -1.59 9.33; Ir 4.08 -3.65 -8.19; Ir 4.08 -3.65 8.19; Ir 1.36 2.92 -9.33; Ir -1.36 2.91 9.33; Ir 1.36 2.92 9.33; Ir -1.36 2.92 -9.33; Ir -4.08 2.91 9.33; Ir -4.08 2.92 -9.33; Ir -4.08 5.37 8.19; Ir -4.08 5.37 -8.19; Ir 1.36 0.46 -10.54; Ir -1.36 0.46 -10.54; Ir 1.36 0.46 10.54; Ir -1.36 0.46 10.54; Ir 0.00 -4.05 -10.54; Ir 0.00 -4.05 10.54; Ir 4.08 0.46 -10.54; Ir 4.08 0.46 10.54; Ir -4.08 0.46 -10.54; Ir -4.08 0.46 10.54; Ir 2.72 -4.05 -10.54; Ir 2.72 -4.05 10.54; Ir 1.36 -2.01 -11.59; Ir -1.36 -2.01 -11.59; Ir 1.36 -2.01 11.59; Ir -1.36 -2.01 11.59; Ir 0.00 2.50 -11.59; Ir 0.00 2.50 11.59; Ir 4.07 -6.10 -9.33; Ir 4.08 -6.10 9.33; Ir -2.72 4.97 -10.54; Ir -2.72 4.97 10.54; Ir 2.72 2.50 -11.59; Ir 2.72 2.50 11.59; Ir -2.72 2.50 -11.59; Ir -2.72 2.50 11.59; Ir 4.08 -2.01 -11.59; Ir 4.08 -2.01 11.59; Ir -4.08 -2.01 -11.59; Ir -4.08 -2.01 11.59; Ir 0.00 0.02 -12.88; Ir 2.72 0.02 -12.88; Ir -2.72 0.02 -12.88; Ir 1.36 -4.49 -12.88; Ir -1.36 4.53 -12.88; Ir 4.08 -4.49 -12.88; Ir -4.08 4.53 -12.88"}, "run_times": ["relaxations with the learned potential PET-MAD, which propose the guest's sites, 3 runs (108 to 154 atoms): 184 to 196 s each on 16 vCPUs (AMD EPYC, Intel Xeon).", "r²SCAN relaxation, 4 runs (108 to 109 atoms): 135 to 880 s each on 8 vCPUs (AMD EPYC).", "r²SCAN single point, with a search for lower electronic states, in the DFT code (108 atoms): 302 s on 16 vCPUs (AMD EPYC).", "r²SCAN single point, with a search for lower electronic states, in the DFT code, 5 runs (108 to 155 atoms): 45 to 128 s each on one H200.", "PBEsol stresses of the perfect crystal, for its lattice, in the DFT code (1 atoms): 5 s on 16 vCPUs (AMD EPYC).", "PBEsol single point, with a search for lower electronic states, in the DFT code, 2 runs (108 atoms): 139 to 266 s each on 8 vCPUs (AMD EPYC).", "RPBE stresses of the perfect crystal, for its lattice, in the DFT code (1 atoms): 5 s on 16 vCPUs (AMD EPYC).", "RPBE single point, with a search for lower electronic states, in the DFT code, 2 runs (108 atoms): 145 to 245 s each on 8 vCPUs (AMD EPYC).", "r²SCAN relaxation (154 atoms): 15 s on one H100.", "r²SCAN relaxation, 4 runs (154 atoms): 213 to 392 s each on 16 vCPUs (AMD EPYC).", "r²SCAN relaxation, 6 runs (154 to 155 atoms): 13 to 28 s each on one H200.", "r²SCAN single point, with a search for lower electronic states, in the DFT code, 4 runs (154 atoms): 69 to 80 s each on one H100.", "PBEsol single point, with a search for lower electronic states, in the DFT code (154 atoms): 28 s on one H100.", "PBEsol single point, with a search for lower electronic states, in the DFT code (154 atoms): 652 s on 16 vCPUs (AMD EPYC).", "RPBE single point, with a search for lower electronic states, in the DFT code, 3 runs (154 atoms): 25 to 38 s each on one H200.", "RPBE single point, with a search for lower electronic states, in the DFT code (154 atoms): 777 s on 16 vCPUs (AMD EPYC).", "PBEsol single point, with a search for lower electronic states, in the DFT code, 3 runs (154 to 155 atoms): 35 to 40 s each on one H200.", "RPBE single point, with a search for lower electronic states, in the DFT code (155 atoms): 34 s on one H100."]}